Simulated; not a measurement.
{"material": "F-43m GaN(100) on Cmcm InBr(010)", "family": "junctions of semiconductors and insulators", "design": {"substrate": "InBr", "film": "GaN F-43m", "fit": 1}, "method": "One abrupt interface between two stoichiometric slabs in vacuum, at 0 K, with the film strained to the substrate. Indices are on the axes of each space group's standard setting. Each crystal was relaxed beforehand in r²SCAN+rVV10 in VASP. The learned potential PET-MAD ranked its faces and endings, and with D3 chose the arrangement, and but for magnetic metals and some other magnets set the film's thinning and inner displacements and each slab's far face, which DFT holds as they are. r²SCAN+rVV10 in our DFT code (PAW, 480 eV, dipole correction) relaxed up to 6 Å on each side of the interface, and the same atoms of each slab alone, for up to three pairs of endings. The values are those of the pair with the highest work of separation less the cost of its two cuts, which is the potential's less what the bare slabs gain in DFT. Band edges are those of the unstrained bulk crystals in HSE06, plus any spin–orbit shift from r²SCAN in VASP, lined up by the atoms' potentials in each slab's middle, and followed to the interface along any field there.", "check_against_measurements": {"summary": "The valence offsets were compared with published measurements on 103 pairs, whatever face was measured, and the conduction offsets on 40, many of them derived from measured gaps. They were 0.91 and 0.93 eV off (root mean square). Half of the valence offsets were within 0.38 eV, but 19 missed by over 1 eV, and the worst by 3.9 eV. Sorted afterwards, those with a face that is said to be made neutral by a partly filled plane, or with a warning of a field, did no better than predicting no change, and those with a gap of over 6 eV were about 1.2 eV off. The work and the dipole are unchecked. About a fifth of the library was added after this comparison: most of its magnets, ordered alloys and semimetals, every crystal of over 24 atoms, and those with Pr, Nd or a noble gas.", "properties": {"valence offset": {"bar": "missed, with a mean error in a change of 0.92 eV, against a bar of 0.35 and 1.76 for predicting no change", "least_change_taken_as_resolved": "0.95 eV"}, "conduction offset": {"bar": "missed, with a mean error in a change of 0.70 eV, against a bar of 0.35 and 1.42 for predicting no change", "least_change_taken_as_resolved": "0.95 eV"}}}, "known_limit": "Our DFT code often warns that a k-mesh, which is shifted off Γ, lacks the crystal's symmetry. For 107 bulk crystals with that warning, the HSE06 gaps were within 0.1 eV of VASP's. Its effect on the slabs is untested.", "warnings": ["Nothing tests how far the two crystals would react in time, or whether this interface could be grown. Other faces, endings or oxygen contents can give very different values."], "caution": "Some of these results are doubtful; see the notes after them.", "substrate": {"formula": "InBr", "space_group": "Cmcm", "lattice_lengths_A": [4.499, 12.216, 4.54], "face": "(010)", "cells_in_the_ending": 1, "outer_planes_before_relaxing": "In, Br at 0.6 Å, Br at 3.0 Å", "on_the_relaxed_bare_face": "each element's outermost atom lies at a depth of 0.0 Å for In and 0.6 Å for Br", "hse06_gap_eV": 1.31, "r2scan_rvv10_gap_without_spin_orbit_coupling_eV": 1.1, "spin_orbit_coupling_included": true, "bare_ionisation_energy_eV": 4.53, "bare_electron_affinity_eV": 3.22}, "film": {"formula": "GaN", "space_group": "F-43m", "lattice_lengths_A": [4.497, 4.497, 4.497], "face": "(100)", "cells_in_the_ending": 2, "outer_planes_before_relaxing": "Ga, N₂ at 1.1 Å, Ga₂ at 2.2 Å", "on_the_relaxed_bare_face": "each element's outermost atom lies at a depth of 0.0 Å for Ga and 0.6 Å for N", "note": "The lattice lengths are the unstrained crystal's, and the bare levels the strained film's.", "hse06_gap_eV": 3.0, "r2scan_rvv10_gap_without_spin_orbit_coupling_eV": 2.14, "spin_orbit_coupling_included": true, "bare_ionisation_energy_eV": 5.49, "bare_electron_affinity_eV": 2.48}, "fit": "2 cells of GaN(100) on 1 of InBr(010), with [001] along [100], in 20.4 Å² and 52 atoms; the film is strained by +1.0% and +0.1% in the plane and −0.5% along its normal", "values": {"valence_offset_eV": -1.1, "conduction_offset_eV": 0.6, "work_of_separation_J_per_m2": 2.32, "shortest_distance_across_A": 2.19, "interface_dipole_eV": -0.14, "alignment": "straddling (type I), with the lower conduction edge in InBr and the higher valence edge in InBr"}, "standard_errors": {}, "definitions": {"valence_offset_eV": "The film's valence edge less the substrate's.", "conduction_offset_eV": "The film's conduction edge less the substrate's.", "work_of_separation_J_per_m2": "The energy to part the interface into two relaxed slabs, with the film still strained.", "shortest_distance_across_A": "The shortest distance between an atom of the substrate and one of the film.", "interface_dipole_eV": "How far joining raises the film's levels against the substrate's, from where a common vacuum level puts them."}, "search": ["the learned potential PET-MAD, with D3's dispersion, relaxed 32 placings of 2 pairs of endings, and has a work of separation of 2.27 J/m² for this one", "InBr ends, before relaxing and in one cell of its face, in In, Br at 0.6 Å, Br at 3.0 Å", "GaN(100) is made neutral by a partly filled outer plane, and ends, before relaxing and in 2 cells of its face, in Ga, N₂ at 1.1 Å, Ga₂ at 2.2 Å"], "other_endings": ["in the same DFT with GaN ending in N, Ga₂ at 1.1 Å, N₂ at 2.2 Å, which ranks 1.28 J/m² behind: valence offset −2.82 eV, conduction offset −1.12 eV, dipole +1.87 eV and work of separation 1.42 J/m², with a bare ionisation energy of 9.21 eV for GaN and N–In nearest across (its joined cell's furthest atom, of In, moved 2.96 Å; less sure, for charge in r²SCAN's own bands, states deep in a bare slab's gap, a rearranged joined cell and the start of a reaction or of mixing)"], "bonding": "shortest distance across 2.19 Å (N–In, the film's atom first); contacts within 1.17 times their covalent radii and 0.7 Å of both atoms' shortest: N–In 9.8 per nm² at 2.19 Å, Ga–Br 4.9 per nm² at 2.52 Å, Ga–In 4.9 per nm² at 2.55 Å", "structure": {"cell_A": [[4.499, 0.0, 0.0], [0.0, 4.54, 0.0], [0.0, 0.0, 56.0]], "symbols": "In Br Br In In Br Br In In Br Br In In Br Br In Ga N N Ga Ga N N Ga Ga N N Ga Ga N N Ga Ga N N Ga Ga N N Ga Ga N N Ga Ga N N Ga Ga N N Ga", "substrate_atoms": 16, "positions_from_the_learned_potential_A": [[0.0, 3.4, 6.53], [2.25, 1.14, 7.12], [0.0, 3.41, 9.52], [2.25, 1.14, 10.1], [2.25, 3.4, 12.68], [0.0, 1.14, 13.27], [2.25, 3.4, 15.66], [0.0, 1.14, 16.25], [4.5, 3.4, 18.78], [2.25, 1.14, 19.38], [0.0, 3.4, 21.77], [2.25, 1.14, 22.36], [1.77, 3.4, 24.84], [4.37, 1.13, 25.51], [2.46, 3.52, 28.1], [4.0, 0.54, 29.65], [3.69, 2.51, 49.47], [0.36, 3.69, 48.91], [2.51, 1.33, 48.91], [3.69, 0.24, 47.79], [1.44, 2.51, 47.78], [0.32, 1.37, 46.67], [2.56, 3.65, 46.66], [3.69, 2.51, 45.55], [1.44, 0.24, 45.55], [0.31, 3.64, 44.44], [2.56, 1.38, 44.44], [3.69, 0.24, 43.32], [1.44, 2.51, 43.32], [0.31, 1.38, 42.2], [2.56, 3.64, 42.2], [3.69, 2.51, 41.08], [1.44, 0.24, 41.08], [0.31, 3.64, 39.97], [2.56, 1.38, 39.97], [3.69, 0.24, 38.85], [1.44, 2.51, 38.85], [0.31, 1.38, 37.73], [2.56, 3.64, 37.73], [3.69, 2.51, 36.61], [1.44, 0.24, 36.61], [0.31, 3.64, 35.49], [2.56, 1.37, 35.49], [3.69, 0.25, 34.39], [1.44, 2.51, 34.38], [0.31, 1.37, 33.25], [2.57, 3.65, 33.28], [3.67, 2.53, 32.16], [1.46, 0.22, 32.16], [0.34, 3.62, 31.04], [2.54, 1.4, 31.04], [1.27, 2.33, 29.98]], "relaxed_positions_A": [[0.0, 3.4, 6.53], [2.25, 1.14, 7.12], [0.0, 3.41, 9.52], [2.25, 1.14, 10.1], [2.25, 3.4, 12.68], [0.0, 1.14, 13.27], [2.25, 3.4, 15.66], [0.0, 1.14, 16.25], [4.5, 3.4, 18.78], [2.25, 1.14, 19.38], [0.0, 3.4, 21.77], [2.25, 1.14, 22.36], [1.77, 3.41, 24.82], [4.4, 1.13, 25.54], [2.43, 3.5, 28.09], [3.97, 0.52, 29.63], [3.69, 2.51, 49.46], [0.37, 3.7, 48.9], [2.51, 1.33, 48.9], [3.69, 0.24, 47.78], [1.44, 2.51, 47.78], [0.32, 1.37, 46.66], [2.56, 3.65, 46.66], [3.69, 2.51, 45.54], [1.44, 0.24, 45.54], [0.32, 3.65, 44.43], [2.57, 1.38, 44.43], [3.69, 0.24, 43.32], [1.44, 2.51, 43.32], [0.32, 1.38, 42.2], [2.57, 3.65, 42.2], [3.69, 2.51, 41.08], [1.44, 0.24, 41.08], [0.32, 3.65, 39.96], [2.57, 1.38, 39.96], [3.69, 0.24, 38.84], [1.44, 2.51, 38.84], [0.32, 1.38, 37.72], [2.57, 3.65, 37.72], [3.69, 2.51, 36.6], [1.44, 0.24, 36.6], [0.32, 3.65, 35.49], [2.56, 1.38, 35.49], [3.7, 0.25, 34.38], [1.44, 2.51, 34.37], [0.31, 1.37, 33.25], [2.57, 3.65, 33.28], [3.67, 2.53, 32.14], [1.46, 0.22, 32.14], [0.34, 3.62, 31.03], [2.54, 1.4, 31.04], [1.25, 2.32, 29.97]], "largest_force_eV_per_A": 0.071}, "notes_on_the_results": {"warnings": ["GaN's bare levels, and so the dipole, are those of its partly filled plane, and may be far from a real surface's. So may the line-up, where the crystals hardly bond.", "The joined cell has rearranged, moving an atom of In in InBr by 1.4 Å, and another search could end elsewhere."]}, "run_times": ["structure search with the learned potential PET-MAD and D3 (52 atoms): 121 s on 16 vCPUs (AMD EPYC).", "r²SCAN+rVV10 potentials and edges of a bulk crystal in our DFT code, 2 runs (2 to 4 atoms): 6 to 7 s each on 16 vCPUs (AMD EPYC).", "HSE06 band edges of a bulk crystal in our DFT code, 2 runs (2 to 4 atoms): 4 to 8 s each on 16 vCPUs (AMD EPYC).", "r²SCAN+rVV10 relaxation of a slab in our DFT code, 5 runs (16 to 52 atoms): 27 to 155 s each on 16 vCPUs (Intel Xeon).", "r²SCAN+rVV10 single point of a slab in our DFT code, 5 runs (16 to 52 atoms): 20 to 108 s each on 16 vCPUs (Intel Xeon)."]}